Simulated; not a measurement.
{"material": "R-3 ZnSnF₆(11-20) on R3c LiTaO₃(11-20)", "family": "junctions of semiconductors and insulators", "design": {"substrate": "LiTaO3", "film": "ZnSnF6", "fit": 1}, "method": "One abrupt interface between two stoichiometric slabs in vacuum, at 0 K, with the film strained to the substrate. Indices are on the axes of each space group's standard setting. Each crystal was relaxed beforehand in r²SCAN+rVV10 in VASP. The learned potential PET-MAD ranked its faces and endings, and with D3 chose the arrangement, and but for magnetic metals and some other magnets set the film's thinning and inner displacements and each slab's far face, which DFT holds as they are. r²SCAN+rVV10 in our DFT code (PAW, 480 eV, dipole correction) relaxed up to 6 Å on each side of the interface, and the same atoms of each slab alone, for up to three pairs of endings. The values are those of the pair with the highest work of separation less the cost of its two cuts, which is the potential's less what the bare slabs gain in DFT. Band edges are those of the unstrained bulk crystals in HSE06, plus any spin–orbit shift from r²SCAN in VASP, lined up by the atoms' potentials in each slab's middle, and followed to the interface along any field there.", "check_against_measurements": {"summary": "The valence offsets were compared with published measurements on 103 pairs, whatever face was measured, and the conduction offsets on 40, many of them derived from measured gaps. They were 0.91 and 0.93 eV off (root mean square). Half of the valence offsets were within 0.38 eV, but 19 missed by over 1 eV, and the worst by 3.9 eV. Sorted afterwards, those with a face that is said to be made neutral by a partly filled plane, or with a warning of a field, did no better than predicting no change, and those with a gap of over 6 eV were about 1.2 eV off. The work and the dipole are unchecked. About a fifth of the library was added after this comparison: most of its magnets, ordered alloys and semimetals, every crystal of over 24 atoms, and those with Pr, Nd or a noble gas.", "properties": {"valence offset": {"bar": "missed, with a mean error in a change of 0.92 eV, against a bar of 0.35 and 1.76 for predicting no change", "least_change_taken_as_resolved": "0.95 eV"}, "conduction offset": {"bar": "missed, with a mean error in a change of 0.70 eV, against a bar of 0.35 and 1.42 for predicting no change", "least_change_taken_as_resolved": "0.95 eV"}}}, "known_limit": "Our DFT code often warns that a k-mesh, which is shifted off Γ, lacks the crystal's symmetry. For 107 bulk crystals with that warning, the HSE06 gaps were within 0.1 eV of VASP's. Its effect on the slabs is untested.", "warnings": ["Nothing tests how far the two crystals would react in time, or whether this interface could be grown. Other faces, endings or oxygen contents can give very different values."], "caution": "Some of these results are doubtful; see the notes after them.", "substrate": {"formula": "LiTaO3", "space_group": "R3c", "lattice_lengths_A": [5.113, 5.113, 13.757], "face": "(11-20)", "cells_in_the_ending": 1, "outer_planes_before_relaxing": "O₂, O at 0.3 Å, Li₂Ta₂ at 1.0 Å, O₂ at 1.8 Å", "on_the_relaxed_bare_face": "each element's outermost atom lies at a depth of 0.0 Å for O, 0.7 Å for Li and 0.9 Å for Ta", "hse06_gap_eV": 5.24, "r2scan_rvv10_gap_without_spin_orbit_coupling_eV": 4.32, "spin_orbit_coupling_included": true, "bare_ionisation_energy_eV": 8.36, "bare_electron_affinity_eV": 3.12}, "film": {"formula": "ZnSnF6", "space_group": "R-3", "lattice_lengths_A": [5.0, 5.0, 13.991], "face": "(11-20)", "cells_in_the_ending": 1, "outer_planes_before_relaxing": "F, F₂ at 0.8 Å, ZnSn at 1.6 Å, F₃ at 2.4 Å (the cut goes through a plane of F₃, and leaves it partly filled, with F)", "on_the_relaxed_bare_face": "each element's outermost atom lies at a depth of 0.0 Å for F, 1.6 Å for Sn and 2.0 Å for Zn", "note": "The lattice lengths are the unstrained crystal's, and the bare levels the strained film's.", "hse06_gap_eV": 6.33, "r2scan_rvv10_gap_without_spin_orbit_coupling_eV": 4.55, "spin_orbit_coupling_included": true, "bare_ionisation_energy_eV": 11.97, "bare_electron_affinity_eV": 5.65}, "fit": "1 cell of ZnSnF₆(11-20) on 1 of LiTaO₃(11-20), with [1-10-1] along [1-10-1], in 40.6 Å² and 144 atoms; the film is strained by +2.2% and −1.7% in the plane and +0.6% along its normal", "values": {"valence_offset_eV": -2.45, "conduction_offset_eV": -1.37, "work_of_separation_J_per_m2": 1.84, "shortest_distance_across_A": 1.83, "interface_dipole_eV": 1.16, "alignment": "staggered (type II), with the lower conduction edge in ZnSnF₆ and the higher valence edge in LiTaO₃"}, "standard_errors": {}, "definitions": {"valence_offset_eV": "The film's valence edge less the substrate's.", "conduction_offset_eV": "The film's conduction edge less the substrate's.", "work_of_separation_J_per_m2": "The energy to part the interface into two relaxed slabs, with the film still strained.", "shortest_distance_across_A": "The shortest distance between an atom of the substrate and one of the film.", "interface_dipole_eV": "How far joining raises the film's levels against the substrate's, from where a common vacuum level puts them."}, "search": ["the learned potential PET-MAD, with D3's dispersion, relaxed 32 placings of 2 pairs of endings, and has a work of separation of 1.88 J/m² for this one", "LiTaO₃ ends, before relaxing and in one cell of its face, in O₂, O at 0.3 Å, Li₂Ta₂ at 1.0 Å, O₂ at 1.8 Å", "ZnSnF₆ ends, before relaxing and in one cell of its face, in F, F₂ at 0.8 Å, ZnSn at 1.6 Å, F₃ at 2.4 Å (the cut goes through a plane of F₃, and leaves it partly filled, with F)"], "other_endings": ["in the same DFT with LiTaO₃ ending in O, O at 0.7 Å, O at 1.0 Å, Li₂Ta₂ at 1.6 Å (the cut goes through a plane of O₃, and leaves it partly filled, with O), which ranks 0.51 J/m² behind: valence offset −1.81 eV, conduction offset −0.72 eV, dipole +1.11 eV and work of separation 1.31 J/m², with a bare ionisation energy of 9.06 eV for LiTaO₃ and F–Li nearest across (its joined cell's furthest atom, of F, moved 2.43 Å; less sure, for a rearranged joined cell and the start of a reaction or of mixing)"], "bonding": "shortest distance across 1.83 Å (F–Li, the film's atom first); contacts within 1.17 times their covalent radii and 0.7 Å of both atoms' shortest: F–Li 4.9 per nm² at 1.83 Å, Zn–O 2.5 per nm² at 1.92 Å, Sn–O 2.5 per nm² at 2.01 Å, F–Ta 4.9 per nm² at 2.16–2.25 Å", "structure": {"cell_A": [[5.454, 0.0, 0.0], [0.66, 7.446, 0.0], [0.0, 0.0, 56.0]], "symbols": "O O O Li Li Ta Ta O O O O O O Li Li Ta Ta O O O O O O Li Li Ta Ta O O O O O O Li Li Ta Ta O O O O O O Li Li Ta Ta O O O O O O Li Li Ta Ta O O O O O O Li Li Ta Ta O O O O O O Li Li Ta Ta O O O F F F Zn Sn F F F F F F Zn Sn F F F F F F Zn Sn F F F F F F Zn Sn F F F F F F Zn Sn F F F F F F Zn Sn F F F F F F Zn Sn F F F F F F Zn Sn F F F", "substrate_atoms": 80, "positions_from_the_learned_potential_A": [[1.46, 1.0, 7.57], [3.68, 5.32, 7.68], [5.58, 3.39, 7.81], [2.63, 3.69, 8.28], [3.29, 7.17, 8.26], [5.25, 5.17, 8.59], [5.5, 1.57, 8.49], [5.44, 7.13, 8.63], [3.5, 2.04, 9.34], [1.66, 4.83, 9.52], [4.47, 4.71, 10.22], [0.75, 1.89, 10.17], [2.9, 7.15, 10.38], [0.18, 0.11, 11.2], [0.43, 3.65, 11.13], [2.66, 1.63, 10.96], [2.77, 5.36, 11.04], [2.5, 3.41, 11.68], [1.07, 5.75, 11.99], [4.1, 1.02, 12.02], [1.32, 1.06, 12.6], [3.78, 5.69, 12.7], [5.24, 3.43, 12.96], [3.09, 3.74, 13.62], [2.76, 0.02, 13.62], [5.59, 5.35, 13.62], [5.26, 1.63, 13.62], [5.57, 7.15, 14.27], [3.44, 1.98, 14.53], [1.66, 4.75, 14.61], [4.39, 4.75, 15.18], [0.72, 1.98, 15.26], [2.84, 7.15, 15.52], [0.03, 0.02, 16.17], [0.36, 3.74, 16.17], [2.53, 1.63, 16.17], [2.86, 5.35, 16.17], [2.51, 3.43, 16.83], [1.05, 5.71, 17.08], [4.06, 1.03, 17.17], [1.33, 1.03, 17.74], [3.77, 5.71, 17.82], [5.24, 3.43, 18.08], [3.09, 3.74, 18.73], [2.76, 0.02, 18.73], [5.59, 5.35, 18.73], [5.26, 1.63, 18.73], [5.57, 7.15, 19.38], [3.44, 1.98, 19.64], [1.66, 4.75, 19.72], [4.39, 4.75, 20.29], [0.72, 1.98, 20.38], [2.84, 7.15, 20.63], [0.03, 0.02, 21.29], [0.36, 3.74, 21.29], [2.53, 1.63, 21.29], [2.86, 5.35, 21.29], [2.51, 3.43, 21.94], [1.07, 5.68, 22.19], [4.05, 1.07, 22.29], [1.36, 1.04, 22.86], [3.8, 5.7, 22.92], [5.24, 3.41, 23.18], [3.18, 3.67, 23.76], [2.87, 0.06, 23.73], [5.53, 5.36, 23.87], [5.35, 1.64, 23.91], [5.59, 7.17, 24.39], [3.52, 2.03, 24.78], [1.76, 4.68, 24.7], [4.48, 4.78, 25.43], [0.78, 2.07, 25.53], [2.91, 7.2, 25.59], [6.05, 7.27, 27.83], [5.75, 3.91, 26.66], [2.58, 1.58, 26.33], [2.67, 5.43, 26.17], [2.66, 3.42, 27.19], [1.2, 5.66, 27.2], [3.86, 0.87, 27.47], [1.38, 0.46, 48.43], [4.1, 0.75, 47.55], [0.82, 5.62, 47.35], [0.58, 4.02, 46.42], [0.33, 0.19, 46.87], [0.66, 2.16, 46.26], [2.58, 7.14, 45.76], [4.23, 4.4, 45.78], [5.47, 7.19, 45.15], [1.67, 4.46, 44.86], [3.2, 2.11, 44.81], [3.09, 0.18, 44.22], [3.38, 3.91, 44.04], [3.63, 5.75, 43.42], [5.13, 3.39, 43.27], [1.41, 0.69, 43.18], [2.42, 3.37, 42.42], [4.15, 0.69, 42.54], [0.84, 5.79, 42.31], [0.68, 3.9, 41.59], [0.35, 0.18, 41.59], [0.52, 2.02, 40.87], [2.7, 7.09, 40.71], [4.41, 4.44, 40.69], [5.45, 7.09, 39.98], [1.71, 4.44, 39.95], [3.24, 2.07, 39.8], [3.07, 0.18, 39.07], [3.41, 3.9, 39.07], [3.57, 5.74, 38.35], [5.1, 3.37, 38.19], [1.36, 0.72, 38.17], [2.4, 3.37, 37.46], [4.11, 0.71, 37.44], [0.84, 5.79, 37.28], [0.68, 3.9, 36.56], [0.35, 0.18, 36.56], [0.52, 2.02, 35.84], [2.7, 7.09, 35.68], [4.41, 4.44, 35.66], [5.45, 7.09, 34.94], [1.71, 4.44, 34.92], [3.24, 2.07, 34.77], [3.07, 0.18, 34.04], [3.41, 3.9, 34.04], [3.57, 5.74, 33.32], [5.07, 3.37, 33.1], [1.37, 0.71, 33.11], [2.37, 3.39, 32.43], [4.07, 0.67, 32.35], [0.83, 5.78, 32.2], [0.69, 3.9, 31.48], [0.33, 0.18, 31.53], [0.51, 2.0, 30.79], [2.66, 7.04, 30.58], [4.45, 4.52, 30.57], [5.5, 7.13, 29.83], [1.8, 4.45, 29.86], [3.19, 2.09, 29.98], [3.01, 0.3, 29.11], [3.46, 3.8, 29.01], [3.73, 5.67, 28.1], [5.2, 3.31, 28.29], [1.37, 0.94, 27.96]], "relaxed_positions_A": [[1.46, 1.0, 7.57], [3.68, 5.32, 7.68], [5.58, 3.39, 7.81], [2.63, 3.69, 8.28], [3.29, 7.17, 8.26], [5.25, 5.17, 8.59], [5.5, 1.57, 8.49], [5.44, 7.13, 8.63], [3.5, 2.04, 9.34], [1.66, 4.83, 9.52], [4.47, 4.71, 10.22], [0.75, 1.89, 10.17], [2.9, 7.15, 10.38], [0.18, 0.11, 11.2], [0.43, 3.65, 11.13], [2.66, 1.63, 10.96], [2.77, 5.36, 11.04], [2.5, 3.41, 11.68], [1.07, 5.75, 11.99], [4.1, 1.02, 12.02], [1.32, 1.06, 12.6], [3.78, 5.69, 12.7], [5.24, 3.43, 12.96], [3.09, 3.74, 13.62], [2.76, 0.02, 13.62], [5.59, 5.35, 13.62], [5.26, 1.63, 13.62], [5.57, 7.15, 14.27], [3.44, 1.98, 14.53], [1.66, 4.75, 14.61], [4.39, 4.75, 15.18], [0.72, 1.98, 15.26], [2.84, 7.15, 15.52], [0.03, 0.02, 16.17], [0.36, 3.74, 16.17], [2.53, 1.63, 16.17], [2.86, 5.35, 16.17], [2.51, 3.43, 16.83], [1.05, 5.71, 17.08], [4.06, 1.03, 17.17], [1.33, 1.03, 17.74], [3.77, 5.71, 17.82], [5.24, 3.43, 18.08], [3.09, 3.74, 18.73], [2.76, 0.02, 18.73], [5.59, 5.35, 18.73], [5.26, 1.63, 18.73], [5.57, 7.15, 19.38], [3.44, 1.98, 19.64], [1.66, 4.75, 19.72], [4.39, 4.75, 20.29], [0.72, 1.98, 20.38], [2.84, 7.15, 20.63], [0.03, 0.02, 21.29], [0.36, 3.74, 21.29], [2.53, 1.63, 21.29], [2.86, 5.35, 21.29], [2.51, 3.43, 21.94], [1.07, 5.68, 22.21], [4.05, 1.08, 22.31], [1.37, 1.04, 22.88], [3.8, 5.7, 22.93], [5.24, 3.41, 23.2], [3.17, 3.67, 23.75], [2.87, 0.05, 23.74], [5.53, 5.35, 23.87], [5.34, 1.63, 23.91], [5.59, 7.17, 24.41], [3.51, 2.04, 24.8], [1.76, 4.68, 24.71], [4.48, 4.79, 25.46], [0.76, 2.06, 25.56], [2.92, 7.2, 25.61], [6.03, 7.29, 27.76], [5.74, 3.89, 26.68], [2.56, 1.58, 26.33], [2.67, 5.42, 26.18], [2.67, 3.42, 27.2], [1.21, 5.65, 27.22], [3.84, 0.89, 27.49], [1.37, 0.45, 48.42], [4.09, 0.74, 47.54], [0.81, 5.62, 47.34], [0.57, 4.01, 46.41], [0.32, 0.19, 46.86], [0.65, 2.15, 46.24], [2.57, 7.14, 45.75], [4.22, 4.39, 45.77], [5.46, 7.19, 45.14], [1.66, 4.46, 44.85], [3.19, 2.1, 44.8], [3.08, 0.17, 44.21], [3.37, 3.9, 44.03], [3.62, 5.75, 43.41], [5.12, 3.38, 43.25], [1.4, 0.69, 43.17], [2.41, 3.36, 42.41], [4.14, 0.68, 42.53], [0.83, 5.78, 42.3], [0.67, 3.9, 41.58], [0.34, 0.17, 41.58], [0.5, 2.01, 40.86], [2.69, 7.08, 40.7], [4.4, 4.43, 40.68], [5.44, 7.08, 39.96], [1.7, 4.43, 39.94], [3.23, 2.06, 39.78], [3.06, 0.17, 39.06], [3.4, 3.9, 39.06], [3.56, 5.73, 38.34], [5.09, 3.36, 38.18], [1.35, 0.71, 38.16], [2.39, 3.36, 37.45], [4.1, 0.71, 37.43], [0.83, 5.78, 37.27], [0.67, 3.9, 36.55], [0.34, 0.17, 36.55], [0.5, 2.01, 35.83], [2.69, 7.08, 35.67], [4.4, 4.43, 35.65], [5.44, 7.08, 34.93], [1.7, 4.43, 34.91], [3.23, 2.06, 34.75], [3.06, 0.17, 34.03], [3.4, 3.9, 34.03], [3.56, 5.74, 33.33], [5.06, 3.38, 33.12], [1.35, 0.69, 33.12], [2.36, 3.37, 32.44], [4.08, 0.67, 32.38], [0.83, 5.78, 32.22], [0.68, 3.9, 31.46], [0.33, 0.16, 31.52], [0.5, 1.99, 30.82], [2.66, 7.05, 30.61], [4.42, 4.49, 30.6], [5.49, 7.12, 29.85], [1.8, 4.44, 29.89], [3.18, 2.08, 29.99], [3.0, 0.27, 29.09], [3.45, 3.78, 29.02], [3.72, 5.67, 28.15], [5.21, 3.31, 28.33], [1.36, 0.94, 28.0]], "largest_force_eV_per_A": 0.047}, "notes_on_the_results": {"warnings": ["ZnSnF₆'s bare levels, and so the dipole, are those of its partly filled plane, and may be far from a real surface's. So may the line-up, where the crystals hardly bond.", "The joined cell has rearranged, moving an atom of Li in LiTaO₃ by 1.4 Å and an atom of F in ZnSnF₆ by 2.7 Å, and another search could end elsewhere.", "The crystals have begun to react or mix, and the values include that. These atoms have lost at least half of their shortest bonds to their own crystal, and are bonded to the other: 1 Li of LiTaO₃ (from O to F) and 1 F of ZnSnF₆ (from Sn to Li)."]}, "run_times": ["structure search with the learned potential PET-MAD and D3 (144 atoms): 566 s on 16 vCPUs (AMD EPYC).", "r²SCAN+rVV10 potentials and edges of a bulk crystal in our DFT code, 2 runs (8 to 10 atoms): 4 to 17 s each on 16 vCPUs (AMD EPYC, Intel Xeon).", "HSE06 band edges of a bulk crystal in our DFT code, 2 runs (8 to 10 atoms): 10 to 13 s each on 16 vCPUs (AMD EPYC).", "r²SCAN+rVV10 relaxation of a slab in our DFT code, 5 runs (64 to 144 atoms): 49 to 597 s each on 16 vCPUs (Intel Xeon).", "r²SCAN+rVV10 single point of a slab in our DFT code, 5 runs (64 to 144 atoms): 48 to 185 s each on 16 vCPUs (Intel Xeon)."]}